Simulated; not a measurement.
{"formula": "LiBa3PtO6", "space_group": "R-3c", "property": "plasma frequency and Fermi velocity", "method": {"name": "r²SCAN", "program": "The DFT code and BoltzTraP2 26.3.1", "known_error": "In our tests on 28 metals, its plasma frequencies missed the measured ones by 13% in the median and were mostly too high, most of all in the magnets Fe and FeSn, at 1.7 and 2.6 times the measured."}, "notes": ["BoltzTraP2 interpolated the bands from 517 irreducible k-points. The sums over the Fermi surface are at 300 K, without spin–orbit coupling. The plasma frequency is Drude's, unscreened. All electrons are taken to have one mean free path λ, which isn't calculated. Correlations that make electrons heavier are left out.", "These are the figures of the magnetic order that is given, and can change much with that order.", "The remaining notes are on the crystal's structure and ground state.", "Without a U, r²SCAN can turn an insulating oxide or halide with moments into a metal.", "The magnetic orders were compared without spin–orbit coupling, which is strong on Pt, and can change which is lowest.", "r²SCAN can give a metal moments that are too large, or that the real one lacks, and can choose the wrong order."], "caution": "The crystal's structure or ground state is in some doubt; see the notes after the results.", "values": {"plasma_frequency_eV": 0.88, "rms_fermi_velocity_1e5_m_per_s": 0.83, "resistivity_times_mean_free_path_1e-16_ohm_m2": 59.4, "lowest_plasma_frequency_eV": 0.64, "highest_plasma_frequency_eV": 1.22, "resistivity_times_mean_free_path_along_best_axis_1e-16_ohm_m2": 33.7, "resistivity_times_mean_free_path_along_worst_axis_1e-16_ohm_m2": 96.0, "spin_polarisation_of_current_percent": -100}, "structure": {"cell": {"a": 10.141, "c": 11.496}, "sites": [["Li", "6a", 0, 0, 0.25], ["Ba", "18e", 0.3576, 0, 0.25], ["Pt", "6b", 0, 0, 0], ["O", "36f", 0.0163, 0.1648, 0.3941]], "relaxed_in": "r²SCAN", "starting_structure": "a guess, made by putting other elements into another crystal's structure, and relaxing or resizing it with learned potentials"}, "ground_state": {"method": "r²SCAN", "program": "dft", "energy_above_hull_meV_per_atom": 0, "magnetic_order": "ferromagnetic"}, "notes_on_the_results": {"notes": ["The plasma frequency is 0.64 eV in the ab plane and 1.22 along c, with a root mean square of 0.88.", "The resistivity times λ is 96.0 × 10⁻¹⁶ Ω m² in the ab plane and 33.7 along c, with a harmonic mean of 59.4.", "The mean plasma frequency is 0.03 eV for the majority spin and 0.87 eV for the minority spin, which add in squares. In these sums the two spins have 0.00 and 0.66 states per eV and atom. With one relaxation time, the current's spin polarisation is 100%, in favour of the minority spin.", "The remaining notes are on the crystal's structure and ground state.", "The Pt ions lie on a symmetry axis and, by a rough count from the net moment, may have their d level partly filled. Uniform strains that split it led to no clearly lower state, but no run started from a Jahn–Teller distortion that alternates from ion to ion. So r²SCAN could have missed a gap that needs such a distortion, or an order of the orbitals or charges.", "The ground state's Fermi level lies about 0.3 eV below a gap of about 2.8 eV, with 2 holes between them for every 22 atoms.", "Spin–orbit coupling takes the ground state's largest spin moment from 0.32 to 0.18 μB."]}, "run_times": {"this_property": ["r²SCAN single point with band energies, 7 runs (22 atoms, 500 k-points, spin-polarised): from 22 s (bands at 88 k-points) to 2.4 min (bands at 320 k-points) on 16 vCPUs, summing to 7.9 min.", "BoltzTraP2, band interpolation and Boltzmann transport, 4 runs (22 atoms, 12 bands): from 3 s (35 irreducible k-points) to 4 s (517 irreducible k-points) on 4 vCPUs (AMD EPYC), summing to 13 s.", "Together these used 2.1 vCPU-hours."]}}